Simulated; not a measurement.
{"series": "Adsorption of compounds of Hf on fluorinated monoclinic HfO₂(-111), with 18.3 F per nm²", "what_changes": "the ligands", "about": "These values are gathered from the members' own records, and the series may have further members that aren't given here. A pair of members is compared in the methods that have both. The methods disagree on it if two put it in opposite orders, each by more than any stated margin, and it's otherwise too close to tell if one is within that margin. Signs are counted likewise. A percentage is null where the mean size is within the margin. Agreement between methods doesn't show that they're right.", "quantities": [{"quantity": "adsorption energy, in eV", "methods_and_checks": ["Plane-wave PAW DFT, with one adsorbate in a periodic slab's cell. A learned potential proposed the poses, r²SCAN+rVV10 relaxed the best, and the other functionals took its lowest structure, which they relaxed again on metals and left as it was elsewhere, so another form may be lower in them. Each value is for the lowest structure found in which the adsorbate stays whole, counted from the clean slab and the free adsorbate, and is negative for binding. A member that reacted in every start, or in effect in its lowest structure, is missing. Reactions weren't searched for and no barrier was calculated, so a member with no remark on a lower product may be only metastable too. Members can also differ in their cell, as each one's coverage shows, and unlike surfaces in their slab's thickness and in how fully they're ended."], "members": [{"member": "HfCl4", "note": "0.8 per nm²; Cl bonded to the surface's Hf at 2.48 Å, with 1 Hf–Cl bond much stretched, with 3 Hf–F bonds of the slab opened; counted from a metastable form of the clean slab; its class is unchecked against measurements; its own record has a doubt", "r²SCAN+rVV10": -1.52, "rev-vdW-DF2": -1.1, "RPBE-D3": -0.78, "HSE06-D3": -1.71, "ωB97M-V": -1.63}, {"member": "HfI4", "note": "0.8 per nm²; I bonded to the surface's Hf at 2.96 Å, with 2 Hf–F bonds of the slab opened; counted from a metastable form of the clean slab; the search also met a lower product of a reaction, at -1.49 eV in r²SCAN+rVV10; its class is unchecked against measurements", "r²SCAN+rVV10": -1.0, "rev-vdW-DF2": -0.56, "RPBE-D3": -0.25, "HSE06-D3": -1.39, "ωB97M-V": -1.25}, {"member": "Hf(NMe2)4", "note": "0.8 per nm²; N bonded to the surface's Hf at 2.19 Å, with 2 Hf–O and 2 Hf–F bonds of the slab opened; counted from a metastable form of the clean slab; its class is unchecked against measurements", "r²SCAN+rVV10": -2.59, "rev-vdW-DF2": -2.04, "RPBE-D3": -1.93, "HSE06-D3": -2.54, "ωB97M-V": -2.75}, {"member": "HfCp(NMe2)3", "note": "0.8 per nm²; N bonded to the surface's Hf at 2.12 Å, with 4 Hf–O and 2 Hf–F bonds of the slab opened; counted from a metastable form of the clean slab; its class is unchecked against measurements", "r²SCAN+rVV10": -1.85, "rev-vdW-DF2": -1.72, "RPBE-D3": -2.17, "HSE06-D3": -2.06, "ωB97M-V": -1.85}, {"member": "Hf(NEtMe)4", "note": "0.8 per nm²; N bonded to the surface's Hf at 2.25 Å, with 2 Hf–O and 5 Hf–F bonds of the slab opened; counted from a metastable form of the clean slab; its class is unchecked against measurements", "r²SCAN+rVV10": -2.05, "rev-vdW-DF2": -1.97, "RPBE-D3": -2.38, "HSE06-D3": -2.36, "ωB97M-V": -2.2}], "agreement": {"margin": 0.05, "all methods": {"on_each_member's_sign": {"agree": 5, "disagree": 0}, "on_each_pair's_order": {"agree": 8, "disagree": 2}}, "rev-vdW-DF2 against r²SCAN+rVV10": {"on_each_member's_sign": {"agree": 5, "disagree": 0}, "on_each_pair's_order": {"agree": 10, "disagree": 0}, "mean_difference": 0.324, "mean_absolute_difference_as_percent_of_the_mean_size": 18.0, "mean_absolute_difference_in_changes_between_members_as_percent_of_their_mean_size": 33.7}, "RPBE-D3 against r²SCAN+rVV10": {"on_each_member's_sign": {"agree": 5, "disagree": 0}, "on_each_pair's_order": {"agree": 8, "disagree": 2}, "mean_difference": 0.3, "mean_absolute_difference_as_percent_of_the_mean_size": 31.1, "mean_absolute_difference_in_changes_between_members_as_percent_of_their_mean_size": 86.8}, "HSE06-D3 against r²SCAN+rVV10": {"on_each_member's_sign": {"agree": 5, "disagree": 0}, "on_each_pair's_order": {"agree": 10, "disagree": 0}, "mean_difference": -0.21, "mean_absolute_difference_as_percent_of_the_mean_size": 12.8, "mean_absolute_difference_in_changes_between_members_as_percent_of_their_mean_size": 27.0}, "ωB97M-V against r²SCAN+rVV10": {"on_each_member's_sign": {"agree": 5, "disagree": 0}, "on_each_pair's_order": {"agree": 10, "disagree": 0}, "mean_difference": -0.134, "mean_absolute_difference_as_percent_of_the_mean_size": 7.4, "mean_absolute_difference_in_changes_between_members_as_percent_of_their_mean_size": 14.8}}}]}